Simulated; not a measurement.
{"material": "Pnnm NiSb₂(010) on P6₃/mmc WS₂(0001)", "family": "metals on semiconductors and insulators", "design": {"substrate": "WS2", "film": "NiSb2", "fit": 1}, "method": "One abrupt interface between two stoichiometric slabs in vacuum, at 0 K, with the film strained to the substrate. Indices are on the axes of each space group's standard setting. Each crystal was relaxed beforehand in r²SCAN+rVV10 in VASP. The learned potential PET-MAD ranked its faces and endings, and with D3 chose the arrangement, and but for magnetic metals and some other magnets set the film's thinning and inner displacements and each slab's far face, which DFT holds as they are. r²SCAN+rVV10 in our DFT code (PAW, 480 eV, dipole correction) relaxed up to 6 Å on each side of the interface, and the same atoms of each slab alone, for up to three pairs of endings. The values are those of the pair with the highest work of separation less the cost of its two cuts, which is the potential's less what the bare slabs gain in DFT. Band edges are those of the unstrained bulk crystals in HSE06, plus any spin–orbit shift from r²SCAN in VASP, lined up by the atoms' potentials in each slab's middle, and followed to the interface along any field there.", "check_against_measurements": {"summary": "The barriers were compared with published measurements on 249 pairs, whatever face was measured and with a pair's two barriers related by its measured gap, and were 0.45 eV off for electrons and 0.53 for holes (root mean square), with the largest misses on wide gaps. Their differences between two substrates under one metal beat predicting none, though for electrons only narrowly without the gaps of over 5 eV, but those between two metals on one substrate didn't: they were 0.44 eV off against 0.38, though 70% of those measured at 0.2 eV or more had the right sign. The works were compared with those of 62 pairs, mostly from liquid drops on ceramics or glass and then raised by 28% (the median by which the solid metals' calculated surface energies exceed their liquids' measured surface tensions), and were 0.76 J/m² too high on average, most of all on nitrides, SiC and diamond, and their differences were worse than predicting none (1.04 against 0.54 J/m²). The dipole is unchecked. Where two metals' barriers were calculated to differ by 0.65 eV or more, the measured difference was typically a third of that, so a ranking of metals is the calculation's, and may not hold in real contacts. The 25 electron barriers that were calculated at 0.6 eV or less, with 1.5 eV or more for holes, were 0.5 eV too low on average. About a fifth of the library was added after this comparison: most of its magnets, ordered alloys and semimetals, every crystal of over 24 atoms, and those with Pr, Nd or a noble gas. Eleven electron barriers with those metals, seven of them Cr's, were then 0.77 eV off, or 0.43 without Cr on BN, which was 2.2 eV too low. Three more were stopped unfinished.", "properties": {"electron barrier": {"bar": "missed, with an error in a change of substrate of 0.63 eV, against a bar of 0.40 and 1.31 for predicting no change", "least_change_taken_as_resolved": "0.65 eV"}, "hole barrier": {"bar": "missed, with an error in a change of substrate of 0.80 eV, against a bar of 0.40 and 1.71 for predicting no change", "least_change_taken_as_resolved": "0.8 eV"}}, "failed": {"a barrier's change between two metals on one substrate": "an error of 0.44 eV, against a bar of 0.40 and 0.38 for predicting no change", "work of separation": "an error in a change of 1.04 J/m², against a bar of 0.45 and 0.54 for predicting no change"}}, "known_limit": "Against measurements of liquid metals on crystals with a gap, this method's works of separation did worse than predicting no change. They are those of ideal, clean faces, and can be many times the measured ones, above all on diamond, SiC and nitrides.", "warnings": ["Nothing tests how far the two crystals would react in time, or whether this interface could be grown. Other faces, endings or oxygen contents can give very different values."], "substrate": {"formula": "WS2", "space_group": "P6_3/mmc", "lattice_lengths_A": [3.167, 3.167, 12.419], "face": "(0001)", "cells_in_the_ending": 1, "outer_planes_before_relaxing": "S, W at 1.6 Å", "on_the_relaxed_bare_face": "each element's outermost atom lies at a depth of 0.0 Å for S and 1.6 Å for W", "hse06_gap_eV": 1.5, "r2scan_rvv10_gap_without_spin_orbit_coupling_eV": 1.11, "spin_orbit_coupling_included": true, "bare_ionisation_energy_eV": 5.46, "bare_electron_affinity_eV": 3.95}, "film": {"formula": "NiSb2", "space_group": "Pnnm", "lattice_lengths_A": [5.172, 6.294, 3.848], "face": "(010)", "cells_in_the_ending": 1, "outer_planes_before_relaxing": "Sb, Ni at 0.9 Å, Sb at 1.8 Å", "on_the_relaxed_bare_face": "each element's outermost atom lies at a depth of 0.0 Å for Sb and 1.0 Å for Ni", "note": "The lattice lengths are the unstrained crystal's, and the bare levels the strained film's.", "bare_work_function_eV": 4.54}, "fit": "5 cells of NiSb₂(010) on 12 of WS₂(0001), with [102] along [11-20], in 104.3 Å² and 204 atoms; the film is strained by +4.9% and −0.1% in the plane and −1.7% along its normal", "values": {"electron_barrier_eV": 0.66, "hole_barrier_eV": 0.84, "work_of_separation_J_per_m2": 0.32, "shortest_distance_across_A": 3.13, "interface_dipole_eV": -0.07}, "standard_errors": {}, "definitions": {"electron_barrier_eV": "The substrate's conduction edge less the Fermi level.", "hole_barrier_eV": "The Fermi level less the substrate's valence edge.", "work_of_separation_J_per_m2": "The energy to part the interface into two relaxed slabs, with the film still strained.", "shortest_distance_across_A": "The shortest distance between an atom of the substrate and one of the film.", "interface_dipole_eV": "How far joining raises the film's levels against the substrate's, from where a common vacuum level puts them."}, "search": ["the learned potential PET-MAD, with D3's dispersion, relaxed 32 placings, and has a work of separation of 0.46 J/m² for this one", "WS₂ ends, before relaxing and in one cell of its face, in S, W at 1.6 Å", "NiSb₂ ends, before relaxing and in one cell of its face, in Sb, Ni at 0.9 Å, Sb at 1.8 Å"], "other_endings": [], "bonding": "shortest distance across 3.13 Å (Sb–S, the film's atom first); contacts within 1.17 times their covalent radii and 0.7 Å of both atoms' shortest: none", "structure": {"cell_A": [[-9.502, 0.0, 0.0], [3.167, -10.972, 0.0], [0.0, 0.0, 50.4]], "symbols": "S W S S W S S W S S W S S W S S W S S W S S W S S W S S W S S W S S W S S W S S W S S W S S W S S W S S W S S W S S W S S W S S W S S W S S W S S W S S W S S W S S W S S W S S W S S W S S W S S W S S W S S W S S W S S W S S W S S W S S W S S W S S W S S W S S W S S W S S W S S W S S W S Sb Ni Sb Sb Ni Sb Sb Ni Sb Sb Ni Sb Sb Ni Sb Sb Ni Sb Sb Ni Sb Sb Ni Sb Sb Ni Sb Sb Ni Sb Sb Ni Sb Sb Ni Sb Sb Ni Sb Sb Ni Sb Sb Ni Sb Sb Ni Sb Sb Ni Sb Sb Ni Sb Sb Ni Sb Sb Ni Sb", "substrate_atoms": 144, "positions_from_the_learned_potential_A": [[-3.17, -7.32, 7.54], [-4.75, -6.4, 9.1], [-3.17, -7.31, 10.66], [-4.75, -6.4, 13.72], [-3.17, -7.31, 15.28], [-4.75, -6.4, 16.84], [-3.17, -7.31, 19.93], [-4.75, -6.4, 21.49], [-3.17, -7.31, 23.05], [-4.74, -6.4, 26.1], [-3.15, -7.3, 27.66], [-4.74, -6.4, 29.22], [-4.75, -4.57, 7.54], [-6.34, -3.66, 9.1], [-4.75, -4.57, 10.66], [-6.33, -3.66, 13.72], [-4.75, -4.57, 15.28], [-6.33, -3.66, 16.84], [-4.75, -4.57, 19.93], [-6.33, -3.66, 21.49], [-4.75, -4.57, 23.05], [-6.32, -3.65, 26.1], [-4.74, -4.57, 27.67], [-6.32, -3.65, 29.24], [-6.33, -1.83, 7.54], [-7.92, -0.92, 9.1], [-6.33, -1.83, 10.66], [-7.92, -0.91, 13.72], [-6.33, -1.83, 15.28], [-7.92, -0.91, 16.84], [-6.33, -1.83, 19.93], [-7.92, -0.91, 21.49], [-6.33, -1.83, 23.05], [-7.9, -0.91, 26.1], [-6.31, -1.83, 27.67], [-7.9, -0.91, 29.21], [0.0, -7.32, 7.54], [-1.58, -6.4, 9.1], [0.0, -7.31, 10.66], [-1.58, -6.4, 13.72], [0.0, -7.31, 15.28], [-1.58, -6.4, 16.84], [0.0, -7.31, 19.93], [-1.58, -6.4, 21.49], [0.0, -7.31, 23.05], [-1.57, -6.39, 26.1], [0.01, -7.31, 27.66], [-1.56, -6.4, 29.24], [-1.58, -4.57, 7.54], [-3.17, -3.66, 9.1], [-1.58, -4.57, 10.66], [-3.17, -3.66, 13.72], [-1.58, -4.57, 15.28], [-3.17, -3.66, 16.84], [-1.58, -4.57, 19.93], [-3.17, -3.66, 21.49], [-1.58, -4.57, 23.05], [-3.15, -3.65, 26.11], [-1.56, -4.57, 27.67], [-3.15, -3.66, 29.2], [-3.17, -1.83, 7.54], [-4.75, -0.92, 9.1], [-3.17, -1.83, 10.66], [-4.75, -0.91, 13.72], [-3.17, -1.83, 15.28], [-4.75, -0.91, 16.84], [-3.17, -1.83, 19.93], [-4.75, -0.91, 21.49], [-3.17, -1.83, 23.05], [-4.73, -0.91, 26.1], [-3.15, -1.82, 27.67], [-4.74, -0.91, 29.25], [-1.58, -10.06, 7.54], [-3.17, -9.14, 9.1], [-1.58, -10.06, 10.66], [-3.17, -9.14, 13.72], [-1.58, -10.06, 15.28], [-3.17, -9.14, 16.84], [-1.58, -10.06, 19.93], [-3.17, -9.14, 21.49], [-1.58, -10.06, 23.05], [-3.15, -9.14, 26.1], [-1.57, -10.06, 27.67], [-3.15, -9.13, 29.21], [-6.33, -7.32, 7.54], [1.58, -6.4, 9.1], [-6.33, -7.31, 10.66], [1.58, -6.4, 13.72], [-6.33, -7.31, 15.28], [1.58, -6.4, 16.84], [-6.33, -7.31, 19.93], [1.58, -6.4, 21.49], [-6.33, -7.31, 23.05], [1.6, -6.4, 26.1], [-6.32, -7.32, 27.67], [1.59, -6.39, 29.22], [-7.92, -4.57, 7.54], [-0.0, -3.66, 9.1], [-7.92, -4.57, 10.66], [0.0, -3.66, 13.72], [-7.92, -4.57, 15.28], [0.0, -3.66, 16.84], [-7.92, -4.57, 19.93], [0.0, -3.66, 21.49], [-7.92, -4.57, 23.05], [0.02, -3.65, 26.1], [-7.9, -4.56, 27.67], [0.02, -3.65, 29.24], [0.0, -1.83, 7.54], [-1.58, -0.92, 9.1], [0.0, -1.83, 10.66], [-1.58, -0.91, 13.72], [0.0, -1.83, 15.28], [-1.58, -0.91, 16.84], [0.0, -1.83, 19.93], [-1.58, -0.91, 21.49], [0.0, -1.83, 23.05], [-1.57, -0.91, 26.1], [0.01, -1.83, 27.66], [-1.56, -0.91, 29.24], [1.58, -10.06, 7.54], [-0.0, -9.14, 9.1], [1.58, -10.06, 10.66], [0.0, -9.14, 13.72], [1.58, -10.06, 15.28], [0.0, -9.14, 16.84], [1.58, -10.06, 19.93], [0.0, -9.14, 21.49], [1.58, -10.06, 23.05], [0.02, -9.14, 26.1], [1.61, -10.06, 27.67], [0.02, -9.14, 29.21], [-4.75, -10.06, 7.54], [-6.34, -9.14, 9.1], [-4.75, -10.06, 10.66], [-6.33, -9.14, 13.72], [-4.75, -10.06, 15.28], [-6.33, -9.14, 16.84], [-4.75, -10.06, 19.93], [-6.33, -9.14, 21.49], [-4.75, -10.06, 23.05], [-6.32, -9.14, 26.1], [-4.74, -10.05, 27.67], [-6.32, -9.14, 29.24], [-2.94, -0.24, 42.86], [-3.81, -2.36, 41.83], [-1.29, -2.59, 41.35], [-4.6, -1.32, 39.75], [-0.71, -3.39, 38.94], [-3.16, -3.25, 38.12], [0.01, -10.95, 36.72], [-3.88, -2.3, 35.88], [-1.42, -2.42, 35.08], [-4.53, -1.44, 33.53], [-0.67, -3.47, 32.97], [-2.99, -3.51, 32.09], [-2.94, -6.83, 42.86], [-3.81, -8.94, 41.83], [-1.29, -9.17, 41.35], [-4.6, -7.9, 39.75], [-0.71, -9.97, 38.94], [-3.16, -9.84, 38.12], [-3.16, -6.55, 36.71], [-3.88, -8.87, 35.88], [-1.43, -9.0, 35.11], [-4.49, -8.04, 33.49], [-0.65, -10.03, 33.02], [-2.95, -10.13, 32.05], [-6.11, -2.44, 42.86], [-6.98, -4.55, 41.83], [-4.46, -4.78, 41.35], [-7.76, -3.51, 39.75], [-3.87, -5.58, 38.94], [-6.33, -5.45, 38.12], [-6.33, -2.17, 36.71], [-7.05, -4.49, 35.88], [-4.6, -4.62, 35.09], [-7.67, -3.68, 33.49], [-3.83, -5.65, 33.0], [-6.13, -5.71, 31.98], [-6.11, -9.02, 42.86], [-0.64, -0.16, 41.83], [-7.63, -0.39, 41.35], [1.74, -10.09, 39.75], [-7.04, -1.19, 38.94], [0.01, -1.06, 38.12], [-6.33, -8.74, 36.71], [-0.71, -0.1, 35.89], [-7.77, -0.22, 35.1], [1.83, -10.23, 33.52], [-7.01, -1.28, 33.02], [0.19, -1.31, 32.05], [0.23, -4.63, 42.86], [-0.64, -6.75, 41.83], [1.87, -6.98, 41.35], [-1.43, -5.71, 39.75], [-7.04, -7.78, 38.94], [0.01, -7.64, 38.12], [0.01, -4.35, 36.71], [-0.71, -6.68, 35.89], [1.74, -6.81, 35.08], [-1.33, -5.85, 33.52], [-6.97, -7.85, 32.98], [0.21, -7.9, 32.04]], "relaxed_positions_A": [[-3.17, -7.32, 7.54], [-4.75, -6.4, 9.1], [-3.17, -7.31, 10.66], [-4.75, -6.4, 13.72], [-3.17, -7.31, 15.28], [-4.75, -6.4, 16.84], [-3.17, -7.31, 19.93], [-4.75, -6.4, 21.49], [-3.17, -7.31, 23.05], [-4.75, -6.4, 26.07], [-3.15, -7.31, 27.62], [-4.73, -6.4, 29.19], [-4.75, -4.57, 7.54], [-6.34, -3.66, 9.1], [-4.75, -4.57, 10.66], [-6.33, -3.66, 13.72], [-4.75, -4.57, 15.28], [-6.33, -3.66, 16.84], [-4.75, -4.57, 19.93], [-6.33, -3.66, 21.49], [-4.75, -4.57, 23.05], [-6.33, -3.66, 26.08], [-4.75, -4.57, 27.63], [-6.33, -3.66, 29.21], [-6.33, -1.83, 7.54], [-7.92, -0.92, 9.1], [-6.33, -1.83, 10.66], [-7.92, -0.91, 13.72], [-6.33, -1.83, 15.28], [-7.92, -0.91, 16.84], [-6.33, -1.83, 19.93], [-7.92, -0.91, 21.49], [-6.33, -1.83, 23.05], [-7.91, -0.91, 26.08], [-6.32, -1.83, 27.64], [-7.9, -0.91, 29.19], [0.0, -7.32, 7.54], [-1.58, -6.4, 9.1], [0.0, -7.31, 10.66], [-1.58, -6.4, 13.72], [0.0, -7.31, 15.28], [-1.58, -6.4, 16.84], [0.0, -7.31, 19.93], [-1.58, -6.4, 21.49], [0.0, -7.31, 23.05], [-1.57, -6.39, 26.07], [0.01, -7.32, 27.64], [-1.57, -6.4, 29.21], [-1.58, -4.57, 7.54], [-3.17, -3.66, 9.1], [-1.58, -4.57, 10.66], [-3.17, -3.66, 13.72], [-1.58, -4.57, 15.28], [-3.17, -3.66, 16.84], [-1.58, -4.57, 19.93], [-3.17, -3.66, 21.49], [-1.58, -4.57, 23.05], [-3.16, -3.66, 26.07], [-1.57, -4.57, 27.64], [-3.17, -3.65, 29.17], [-3.17, -1.83, 7.54], [-4.75, -0.92, 9.1], [-3.17, -1.83, 10.66], [-4.75, -0.91, 13.72], [-3.17, -1.83, 15.28], [-4.75, -0.91, 16.84], [-3.17, -1.83, 19.93], [-4.75, -0.91, 21.49], [-3.17, -1.83, 23.05], [-4.75, -0.92, 26.07], [-3.16, -1.82, 27.63], [-4.74, -0.91, 29.21], [-1.58, -10.06, 7.54], [-3.17, -9.14, 9.1], [-1.58, -10.06, 10.66], [-3.17, -9.14, 13.72], [-1.58, -10.06, 15.28], [-3.17, -9.14, 16.84], [-1.58, -10.06, 19.93], [-3.17, -9.14, 21.49], [-1.58, -10.06, 23.05], [-3.16, -9.14, 26.07], [-1.58, -10.06, 27.63], [-3.16, -9.13, 29.18], [-6.33, -7.32, 7.54], [1.58, -6.4, 9.1], [-6.33, -7.31, 10.66], [1.58, -6.4, 13.72], [-6.33, -7.31, 15.28], [1.58, -6.4, 16.84], [-6.33, -7.31, 19.93], [1.58, -6.4, 21.49], [-6.33, -7.31, 23.05], [1.59, -6.4, 26.08], [-6.33, -7.32, 27.65], [1.59, -6.4, 29.21], [-7.92, -4.57, 7.54], [-0.0, -3.66, 9.1], [-7.92, -4.57, 10.66], [0.0, -3.66, 13.72], [-7.92, -4.57, 15.28], [0.0, -3.66, 16.84], [-7.92, -4.57, 19.93], [0.0, -3.66, 21.49], [-7.92, -4.57, 23.05], [0.01, -3.66, 26.08], [-7.91, -4.57, 27.65], [0.01, -3.65, 29.22], [0.0, -1.83, 7.54], [-1.58, -0.92, 9.1], [0.0, -1.83, 10.66], [-1.58, -0.91, 13.72], [0.0, -1.83, 15.28], [-1.58, -0.91, 16.84], [0.0, -1.83, 19.93], [-1.58, -0.91, 21.49], [0.0, -1.83, 23.05], [-1.57, -0.91, 26.08], [0.01, -1.83, 27.65], [-1.58, -0.92, 29.21], [1.58, -10.06, 7.54], [-0.0, -9.14, 9.1], [1.58, -10.06, 10.66], [0.0, -9.14, 13.72], [1.58, -10.06, 15.28], [0.0, -9.14, 16.84], [1.58, -10.06, 19.93], [0.0, -9.14, 21.49], [1.58, -10.06, 23.05], [0.01, -9.15, 26.07], [1.59, -10.06, 27.64], [0.0, -9.15, 29.19], [-4.75, -10.06, 7.54], [-6.34, -9.14, 9.1], [-4.75, -10.06, 10.66], [-6.33, -9.14, 13.72], [-4.75, -10.06, 15.28], [-6.33, -9.14, 16.84], [-4.75, -10.06, 19.93], [-6.33, -9.14, 21.49], [-4.75, -10.06, 23.05], [-6.33, -9.14, 26.08], [-4.74, -10.05, 27.63], [-6.32, -9.15, 29.22], [-2.96, -0.22, 43.03], [-3.83, -2.34, 42.0], [-1.32, -2.57, 41.52], [-4.62, -1.3, 39.92], [-0.73, -3.37, 39.11], [-3.19, -3.23, 38.29], [-0.03, -10.89, 36.87], [-3.9, -2.27, 36.07], [-1.46, -2.38, 35.23], [-4.48, -1.48, 33.69], [-0.62, -3.49, 33.21], [-2.92, -3.54, 32.29], [-2.96, -6.81, 43.03], [-3.83, -8.92, 42.0], [-1.32, -9.15, 41.52], [-4.62, -7.88, 39.92], [-0.73, -9.95, 39.11], [-3.19, -9.82, 38.29], [-3.19, -6.51, 36.87], [-3.89, -8.86, 36.05], [-1.47, -8.96, 35.22], [-4.46, -8.1, 33.64], [-0.62, -10.04, 33.18], [-2.9, -10.16, 32.21], [-6.13, -2.42, 43.03], [-7.0, -4.53, 42.0], [-4.49, -4.76, 41.52], [-7.79, -3.49, 39.92], [-3.9, -5.56, 39.11], [-6.35, -5.43, 38.29], [-6.37, -2.12, 36.87], [-7.06, -4.48, 36.06], [-4.64, -4.58, 35.23], [-7.63, -3.71, 33.66], [-3.8, -5.68, 33.19], [-6.09, -5.74, 32.18], [-6.13, -9.0, 43.03], [-0.67, -0.14, 42.0], [-7.65, -0.37, 41.52], [1.71, -10.08, 39.92], [-7.07, -1.18, 39.11], [-0.02, -1.04, 38.29], [-6.36, -8.7, 36.87], [-0.73, -0.08, 36.06], [-7.81, -0.19, 35.22], [1.87, -10.28, 33.67], [-6.97, -1.3, 33.2], [0.24, -1.36, 32.22], [0.2, -4.61, 43.03], [-0.67, -6.73, 42.0], [1.85, -6.96, 41.52], [-1.45, -5.69, 39.92], [-7.07, -7.76, 39.11], [-0.02, -7.62, 38.29], [-0.02, -4.32, 36.87], [-0.73, -6.67, 36.07], [1.7, -6.78, 35.2], [-1.31, -5.9, 33.7], [-6.95, -7.87, 33.18], [0.25, -7.9, 32.22]], "largest_force_eV_per_A": 0.033}, "run_times": ["structure search with the learned potential PET-MAD and D3 (204 atoms): 190 s on 16 vCPUs (AMD EPYC).", "r²SCAN+rVV10 potentials and edges of a bulk crystal in our DFT code (6 atoms): 7 s on 16 vCPUs (AMD EPYC).", "HSE06 band edges of a bulk crystal in our DFT code (6 atoms): 10 s on 16 vCPUs (AMD EPYC).", "r²SCAN+rVV10 relaxation of a slab in our DFT code, 3 runs (60 to 204 atoms): 49 to 665 s each on 16 vCPUs (AMD EPYC).", "r²SCAN+rVV10 single point of a slab in our DFT code (204 atoms): 286 s on 60 vCPUs (AMD EPYC).", "r²SCAN+rVV10 single point of a slab in our DFT code, 2 runs (60 to 144 atoms): 121 to 133 s each on 16 vCPUs (AMD EPYC, Intel Xeon)."]}